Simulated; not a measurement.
{"formula": "FrPaTe3", "space_group": "Pm-3m", "property": "effective masses", "method": {"name": "r²SCAN+rVV10 without spin–orbit coupling or phonons, as the bare bands' conductivity masses, averaged over each edge's carriers at 300 K", "program": "The DFT code and BoltzTraP2 26.3.1"}, "notes": ["The distance to the next band is the least at one k-point, among the states within 0.1 eV of the edge.", "Spin–orbit coupling splits a degenerate valence top, and in our tests on nine cubic crystals made the holes' density-of-states mass 1.8 times lighter.", "In reality an actinide's 5f bands are much changed by spin–orbit coupling and by correlation, which are left out, so the figures for any edge that is made of them are only a rough guide.", "The remaining notes are on the crystal's structure and ground state.", "Nearly all the compounds of Fr from which the hull is built are copies of like elements' compounds, so a missing competing phase is likelier than usual.", "Few compounds of Pa have been made, so a missing competing phase is likelier than usual.", "The ground state's two gaps alone don't show whether spin–orbit coupling has inverted the bands.", "Without spin–orbit coupling, a narrow gap in r²SCAN+rVV10 of a compound of Sb, Te, Hg or Tl can be too wide as well as too narrow.", "With spin–orbit coupling a gap in r²SCAN+rVV10 is usually too narrow, unless the bands are inverted, so it needn't be nearer the real one than the gap without."], "caution": "Some of these results are doubtful; see the notes after them.", "values": {"electron_mass_mₑ": 7.8, "electron_density_of_states_mass_mₑ": 15, "effective_density_of_conduction_states_at_300_K_per_cm3": 1.4e+21, "conduction_bottom_at": "R", "distance_to_the_next_conduction_band_eV": 0.0, "hole_mass_mₑ": 0.35, "hole_density_of_states_mass_mₑ": 1.8, "effective_density_of_valence_states_at_300_K_per_cm3": 6.2e+19, "valence_top_at": "R", "distance_to_the_next_valence_band_eV": 0.0}, "structure": {"cell": {"a": 5.923}, "sites": [["Fr", "1a", 0, 0, 0], ["Pa", "1b", 0.5, 0.5, 0.5], ["Te", "3c", 0, 0.5, 0.5]], "relaxed_in": "r²SCAN+rVV10", "starting_structure": "a guess, made by putting other elements into another crystal's structure, with its cell estimated from like compounds, by learned potentials and a fit to DFT's volumes"}, "ground_state": {"method": "r²SCAN+rVV10", "program": "dft", "energy_above_hull_meV_per_atom": 0, "magnetic_order": "none"}, "notes_on_the_results": {"notes": ["Three bands meet at the conduction bottom, to within 5 meV.", "Three bands meet at the valence top, to within 5 meV.", "HSE06 puts the conduction bottom at Γ, so the electrons' masses may differ from these.", "Spin–orbit coupling may invert these bands, which would make these masses false."], "on_the_method": {"known_error": "We have no test on bands as narrow as its electrons', whose masses depend strongly on the functional, and whose real carriers often hop as small polarons."}}, "run_times": {"this_property": ["r²SCAN+rVV10 single point with band energies, 3 runs (5 atoms, 108 k-points): from 19 s (bands at 1 k-point) to 46 s (bands at 81 k-points) on 4 vCPUs (Intel Xeon), summing to 94 s.", "r²SCAN+rVV10 single point with band energies, 4 runs (5 atoms, 108 k-points): from 9 s (bands at 187 k-points) to 27 s (bands at 320 k-points) on 16 vCPUs, summing to 66 s.", "BoltzTraP2, band interpolation and Boltzmann transport (5 atoms, 10 bands, 510 irreducible k-points): 12 s on 4 vCPUs (Intel Xeon).", "Together these used 25 vCPU-minutes."]}}